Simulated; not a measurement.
{"material": "P-3m1 SrMg₂Sb₂(10-11) on Pmc2₁ ScAlN₂(100) [wurtzite (11-20)]", "family": "junctions of semiconductors and insulators", "design": {"substrate": "ScAlN2", "film": "SrMg2Sb2", "fit": 1}, "method": "One abrupt interface between two stoichiometric slabs in vacuum, at 0 K, with the film strained to the substrate. Indices are on the axes of each space group's standard setting. Each crystal was relaxed beforehand in r²SCAN+rVV10 in VASP. The learned potential PET-MAD ranked its faces and endings, and with D3 chose the arrangement, and but for magnetic metals and some other magnets set the film's thinning and inner displacements and each slab's far face, which DFT holds as they are. r²SCAN+rVV10 in our DFT code (PAW, 480 eV, dipole correction) relaxed up to 6 Å on each side of the interface, and the same atoms of each slab alone, for up to three pairs of endings. The values are those of the pair with the highest work of separation less the cost of its two cuts, which is the potential's less what the bare slabs gain in DFT. Band edges are those of the unstrained bulk crystals in HSE06, plus any spin–orbit shift from r²SCAN in VASP, lined up by the atoms' potentials in each slab's middle, and followed to the interface along any field there.", "check_against_measurements": {"summary": "The valence offsets were compared with published measurements on 103 pairs, whatever face was measured, and the conduction offsets on 40, many of them derived from measured gaps. They were 0.91 and 0.93 eV off (root mean square). Half of the valence offsets were within 0.38 eV, but 19 missed by over 1 eV, and the worst by 3.9 eV. Sorted afterwards, those with a face that is said to be made neutral by a partly filled plane, or with a warning of a field, did no better than predicting no change, and those with a gap of over 6 eV were about 1.2 eV off. The work and the dipole are unchecked. About a fifth of the library was added after this comparison: most of its magnets, ordered alloys and semimetals, every crystal of over 24 atoms, and those with Pr, Nd or a noble gas.", "properties": {"valence offset": {"bar": "missed, with a mean error in a change of 0.92 eV, against a bar of 0.35 and 1.76 for predicting no change", "least_change_taken_as_resolved": "0.95 eV"}, "conduction offset": {"bar": "missed, with a mean error in a change of 0.70 eV, against a bar of 0.35 and 1.42 for predicting no change", "least_change_taken_as_resolved": "0.95 eV"}}}, "warnings": ["Under this face, ScAlN₂'s ordered cell has planes with unlike shares of Sc and Al, where a random alloy's are alike. So its bare levels and the values belong to this ordering and ending, and needn't be the alloy's.", "ScAlN₂ is a small ordered cell, which stands for a crystal whose mixed atoms are usually disordered. Its gap and band edges may differ from a random one's by a few tenths of an eV.", "Nothing tests how far the two crystals would react in time, or whether this interface could be grown. Other faces, endings or oxygen contents can give very different values."], "caution": "Some of these results are doubtful; see the notes after them.", "substrate": {"formula": "ScAlN2", "space_group": "Pmc2_1", "lattice_lengths_A": [3.322, 5.916, 4.934], "face": "(100)", "cells_in_the_ending": 1, "outer_planes_before_relaxing": "Sc₂N₂, Al₂N₂ at 1.7 Å", "on_the_relaxed_bare_face": "each element's outermost atom lies at a depth of 0.0 Å for Sc, 0.1 Å for N and 1.7 Å for Al", "hse06_gap_eV": 4.21, "r2scan_rvv10_gap_without_spin_orbit_coupling_eV": 3.37, "spin_orbit_coupling_included": false, "bare_ionisation_energy_eV": 3.92, "bare_electron_affinity_eV": -0.29}, "film": {"formula": "SrMg2Sb2", "space_group": "P-3m1", "lattice_lengths_A": [4.714, 4.714, 7.824], "face": "(10-11)", "cells_in_the_ending": 1, "outer_planes_before_relaxing": "Mg, SrSb at 0.9 Å, Sb at 1.3 Å, Mg at 2.1 Å", "on_the_relaxed_bare_face": "each element's outermost atom lies at a depth of 0.0 Å for Mg, 0.3 Å for Sb and 0.6 Å for Sr", "note": "The lattice lengths are the unstrained crystal's, and the bare levels the strained film's.", "hse06_gap_eV": 1.29, "r2scan_rvv10_gap_without_spin_orbit_coupling_eV": 1.3, "spin_orbit_coupling_included": true, "bare_ionisation_energy_eV": 4.06, "bare_electron_affinity_eV": 2.76}, "fit": "2 cells of SrMg₂Sb₂(10-11) on 3 of ScAlN₂(100), with [1-210] along [001], in 87.6 Å² and 214 atoms; the film is strained by +4.7% and +0.5% in the plane and −0.9% along its normal", "values": {"valence_offset_eV": 0.66, "conduction_offset_eV": -2.26, "work_of_separation_J_per_m2": 1.05, "shortest_distance_across_A": 2.04, "interface_dipole_eV": 0.79, "alignment": "straddling (type I), with the lower conduction edge in SrMg₂Sb₂ and the higher valence edge in SrMg₂Sb₂"}, "standard_errors": {}, "definitions": {"valence_offset_eV": "The film's valence edge less the substrate's.", "conduction_offset_eV": "The film's conduction edge less the substrate's.", "work_of_separation_J_per_m2": "The energy to part the interface into two relaxed slabs, with the film still strained.", "shortest_distance_across_A": "The shortest distance between an atom of the substrate and one of the film.", "interface_dipole_eV": "How far joining raises the film's levels against the substrate's, from where a common vacuum level puts them."}, "search": ["the learned potential PET-MAD, with D3's dispersion, relaxed 32 placings of 2 pairs of endings, and has a work of separation of 1.08 J/m² for this one", "ScAlN₂ ends, before relaxing and in one cell of its face, in Sc₂N₂, Al₂N₂ at 1.7 Å", "SrMg₂Sb₂ ends, before relaxing and in one cell of its face, in Mg, SrSb at 0.9 Å, Sb at 1.3 Å, Mg at 2.1 Å", "ScAlN₂'s indices are on its ordered cell's axes, and its (100) is the (11-20) face of its parent wurtzite"], "other_endings": ["in the same DFT with ScAlN₂ ending in Al₂N₂, Sc₂N₂ at 1.7 Å, which ranks 0.05 J/m² behind: valence offset +2.07 eV, conduction offset −0.84 eV, dipole −0.71 eV and work of separation 1.00 J/m², with a bare ionisation energy of 6.84 eV for ScAlN₂ and Mg–N nearest across (its joined cell's furthest atom, of Al, moved 0.60 Å)"], "bonding": "shortest distance across 2.04 Å (Mg–N, the film's atom first); contacts within 1.17 times their covalent radii and 0.7 Å of both atoms' shortest: Mg–N 2.3 per nm² at 2.04–2.06 Å, Sr–N 1.1 per nm² at 3.02 Å, Sb–Sc 4.6 per nm² at 3.15–3.37 Å, Sr–Sc 1.1 per nm² at 3.28 Å", "structure": {"cell_A": [[4.934, 0.0, 0.0], [0.0, 17.747, 0.0], [0.0, 0.0, 57.6]], "symbols": "Al Al N N Sc Sc N N Al Al N N Sc Sc N N Al Al N N Sc Sc N N Al Al N N Sc Sc N N Al Al N N Sc Sc N N Al Al N N Sc Sc N N Al Al N N Sc Sc N N Al Al N N Sc Sc N N Al Al N N Sc Sc N N Al Al N N Sc Sc N N Al Al N N Sc Sc N N Al Al N N Sc Sc N N Al Al N N Sc Sc N N Al Al N N Sc Sc N N Al Al N N Sc Sc N N Al Al N N Sc Sc N N Al Al N N Sc Sc N N Al Al N N Sc Sc N N Mg Sb Sr Sb Mg Mg Sb Sr Sb Mg Mg Sb Sr Sb Mg Mg Sb Sr Sb Mg Mg Sb Sr Sb Mg Mg Sb Sr Sb Mg Mg Sb Sr Sb Mg Mg Sb Sr Sb Mg Mg Sb Sr Sb Mg Mg Sb Sr Sb Mg Mg Sb Sr Sb Mg Mg Sb Sr Sb Mg Mg Sb Sr Sb Mg Mg Sb Sr Sb Mg", "substrate_atoms": 144, "positions_from_the_learned_potential_A": [[2.63, 3.69, 7.46], [0.17, 2.23, 7.46], [4.38, 3.84, 7.15], [1.92, 2.08, 7.15], [4.92, 4.91, 8.77], [2.46, 1.0, 8.77], [2.13, 4.82, 8.85], [4.6, 1.1, 8.85], [2.55, 3.89, 10.51], [0.09, 2.03, 10.51], [4.44, 3.8, 10.46], [1.97, 2.11, 10.46], [4.93, 4.88, 12.14], [2.46, 1.04, 12.14], [2.16, 4.83, 12.14], [4.63, 1.09, 12.14], [2.56, 3.9, 13.8], [0.09, 2.01, 13.8], [4.44, 3.78, 13.8], [1.97, 2.13, 13.8], [4.93, 4.88, 15.46], [2.46, 1.04, 15.46], [2.16, 4.83, 15.46], [4.63, 1.09, 15.46], [2.56, 3.9, 17.12], [0.09, 2.01, 17.12], [4.44, 3.78, 17.12], [1.97, 2.13, 17.12], [4.93, 4.88, 18.78], [2.46, 1.04, 18.78], [2.16, 4.83, 18.78], [4.63, 1.09, 18.78], [2.56, 3.9, 20.44], [0.09, 2.01, 20.44], [4.44, 3.78, 20.44], [1.97, 2.13, 20.44], [0.0, 4.89, 22.07], [2.45, 1.03, 22.1], [2.15, 4.85, 22.03], [4.62, 1.07, 22.09], [2.53, 3.94, 23.68], [0.06, 2.0, 23.73], [4.41, 3.77, 23.73], [1.95, 2.13, 23.79], [0.05, 4.85, 25.35], [2.38, 1.05, 25.44], [2.06, 5.04, 25.1], [4.57, 1.08, 25.38], [2.63, 9.6, 7.46], [0.17, 8.14, 7.46], [4.38, 9.75, 7.15], [1.92, 8.0, 7.15], [4.92, 10.83, 8.77], [2.46, 6.92, 8.77], [2.13, 10.73, 8.85], [4.6, 7.02, 8.85], [2.55, 9.81, 10.51], [0.09, 7.94, 10.51], [4.44, 9.72, 10.46], [1.97, 8.03, 10.46], [4.93, 10.79, 12.14], [2.46, 6.95, 12.14], [2.16, 10.75, 12.14], [4.63, 7.0, 12.14], [2.56, 9.82, 13.8], [0.09, 7.93, 13.8], [4.44, 9.7, 13.8], [1.97, 8.05, 13.8], [4.93, 10.79, 15.46], [2.46, 6.95, 15.46], [2.16, 10.75, 15.46], [4.63, 7.0, 15.46], [2.56, 9.82, 17.12], [0.09, 7.93, 17.12], [4.44, 9.7, 17.12], [1.97, 8.05, 17.12], [4.93, 10.79, 18.78], [2.46, 6.95, 18.78], [2.16, 10.75, 18.78], [4.63, 7.0, 18.78], [2.56, 9.82, 20.44], [0.09, 7.93, 20.44], [4.44, 9.7, 20.44], [1.97, 8.05, 20.44], [4.91, 10.78, 22.14], [2.45, 6.96, 22.15], [2.15, 10.73, 22.12], [4.62, 7.0, 22.12], [2.53, 9.8, 23.79], [0.06, 7.85, 23.85], [4.41, 9.64, 23.82], [1.94, 8.03, 23.86], [4.86, 10.78, 25.43], [2.43, 6.96, 25.54], [2.12, 10.78, 25.43], [4.57, 6.86, 25.48], [2.63, 15.52, 7.46], [0.17, 14.06, 7.46], [4.38, 15.67, 7.15], [1.92, 13.91, 7.15], [4.92, 16.75, 8.77], [2.46, 12.83, 8.77], [2.13, 16.65, 8.85], [4.6, 12.93, 8.85], [2.55, 15.72, 10.51], [0.09, 13.86, 10.51], [4.44, 15.63, 10.46], [1.97, 13.94, 10.46], [4.93, 16.71, 12.14], [2.46, 12.87, 12.14], [2.16, 16.66, 12.14], [4.63, 12.92, 12.14], [2.56, 15.73, 13.8], [0.09, 13.84, 13.8], [4.44, 15.62, 13.8], [1.97, 13.96, 13.8], [4.93, 16.71, 15.46], [2.46, 12.87, 15.46], [2.16, 16.66, 15.46], [4.63, 12.92, 15.46], [2.56, 15.73, 17.12], [0.09, 13.84, 17.12], [4.44, 15.62, 17.12], [1.97, 13.96, 17.12], [4.93, 16.71, 18.78], [2.46, 12.87, 18.78], [2.16, 16.66, 18.78], [4.63, 12.92, 18.78], [2.56, 15.73, 20.44], [0.09, 13.84, 20.44], [4.44, 15.62, 20.44], [1.97, 13.96, 20.44], [4.92, 16.7, 22.12], [2.47, 12.86, 22.09], [2.15, 16.67, 22.08], [4.62, 12.91, 22.01], [2.51, 15.77, 23.77], [0.06, 13.85, 23.64], [4.41, 15.64, 23.84], [1.94, 13.98, 23.76], [4.9, 16.75, 25.52], [2.53, 12.83, 25.34], [2.04, 16.79, 25.3], [4.48, 12.65, 24.95], [4.63, 3.06, 50.45], [2.16, 1.67, 50.2], [4.62, 16.97, 49.85], [2.16, 14.6, 49.69], [2.16, 4.38, 48.85], [2.15, 1.25, 47.35], [4.62, 17.56, 46.6], [2.15, 15.11, 46.33], [2.15, 3.84, 46.04], [4.62, 2.41, 45.29], [4.62, 17.09, 43.76], [2.15, 15.66, 43.0], [2.15, 4.36, 42.73], [4.62, 1.94, 42.46], [2.15, 0.51, 41.7], [2.15, 15.2, 40.18], [2.15, 4.89, 39.42], [4.62, 2.47, 39.14], [2.15, 0.04, 38.87], [4.62, 16.36, 38.11], [2.15, 4.42, 36.59], [4.62, 2.99, 35.83], [2.15, 0.57, 35.55], [4.62, 15.89, 35.28], [4.62, 5.59, 34.52], [4.62, 2.53, 33.0], [2.15, 1.09, 32.24], [4.62, 16.45, 31.99], [4.62, 5.1, 31.65], [2.15, 3.66, 30.83], [2.15, 0.73, 29.42], [4.61, 17.01, 28.69], [4.63, 6.0, 28.41], [2.17, 3.28, 27.9], [4.69, 1.79, 27.32], [2.16, 11.93, 50.45], [4.63, 10.54, 50.2], [2.16, 8.1, 49.85], [4.62, 5.73, 49.69], [4.63, 13.25, 48.85], [4.62, 10.13, 47.35], [2.15, 8.69, 46.6], [4.62, 6.23, 46.33], [4.62, 12.72, 46.04], [2.15, 11.29, 45.29], [2.15, 8.22, 43.76], [4.62, 6.79, 43.0], [4.62, 13.24, 42.73], [2.15, 10.82, 42.46], [4.62, 9.39, 41.7], [4.62, 6.32, 40.18], [4.62, 13.76, 39.42], [2.15, 11.34, 39.14], [4.62, 8.92, 38.87], [2.15, 7.49, 38.11], [4.62, 13.3, 36.59], [2.15, 11.87, 35.83], [4.62, 9.44, 35.55], [2.15, 7.02, 35.28], [2.15, 14.46, 34.52], [2.15, 11.4, 33.0], [4.62, 9.97, 32.24], [2.15, 7.54, 31.97], [2.14, 14.0, 31.73], [4.6, 12.58, 31.0], [4.63, 9.61, 29.45], [2.16, 8.16, 28.65], [2.14, 14.79, 28.57], [4.6, 12.28, 28.16], [2.22, 10.65, 27.47]], "relaxed_positions_A": [[2.63, 3.69, 7.46], [0.17, 2.23, 7.46], [4.38, 3.84, 7.15], [1.92, 2.08, 7.15], [4.92, 4.91, 8.77], [2.46, 1.0, 8.77], [2.13, 4.82, 8.85], [4.6, 1.1, 8.85], [2.55, 3.89, 10.51], [0.09, 2.03, 10.51], [4.44, 3.8, 10.46], [1.97, 2.11, 10.46], [4.93, 4.88, 12.14], [2.46, 1.04, 12.14], [2.16, 4.83, 12.14], [4.63, 1.09, 12.14], [2.56, 3.9, 13.8], [0.09, 2.01, 13.8], [4.44, 3.78, 13.8], [1.97, 2.13, 13.8], [4.93, 4.88, 15.46], [2.46, 1.04, 15.46], [2.16, 4.83, 15.46], [4.63, 1.09, 15.46], [2.56, 3.9, 17.12], [0.09, 2.01, 17.12], [4.44, 3.78, 17.12], [1.97, 2.13, 17.12], [4.93, 4.88, 18.78], [2.46, 1.04, 18.78], [2.16, 4.83, 18.78], [4.63, 1.09, 18.78], [2.56, 3.9, 20.44], [0.09, 2.01, 20.44], [4.44, 3.78, 20.44], [1.97, 2.13, 20.44], [-0.0, 4.9, 22.08], [2.44, 1.03, 22.1], [2.14, 4.85, 22.02], [4.61, 1.07, 22.09], [2.54, 3.94, 23.67], [0.06, 2.0, 23.73], [4.41, 3.77, 23.72], [1.95, 2.13, 23.79], [0.06, 4.84, 25.33], [2.38, 1.06, 25.44], [2.04, 5.05, 25.07], [4.57, 1.09, 25.38], [2.63, 9.6, 7.46], [0.17, 8.14, 7.46], [4.38, 9.75, 7.15], [1.92, 8.0, 7.15], [4.92, 10.83, 8.77], [2.46, 6.92, 8.77], [2.13, 10.73, 8.85], [4.6, 7.02, 8.85], [2.55, 9.81, 10.51], [0.09, 7.94, 10.51], [4.44, 9.72, 10.46], [1.97, 8.03, 10.46], [4.93, 10.79, 12.14], [2.46, 6.95, 12.14], [2.16, 10.75, 12.14], [4.63, 7.0, 12.14], [2.56, 9.82, 13.8], [0.09, 7.93, 13.8], [4.44, 9.7, 13.8], [1.97, 8.05, 13.8], [4.93, 10.79, 15.46], [2.46, 6.95, 15.46], [2.16, 10.75, 15.46], [4.63, 7.0, 15.46], [2.56, 9.82, 17.12], [0.09, 7.93, 17.12], [4.44, 9.7, 17.12], [1.97, 8.05, 17.12], [4.93, 10.79, 18.78], [2.46, 6.95, 18.78], [2.16, 10.75, 18.78], [4.63, 7.0, 18.78], [2.56, 9.82, 20.44], [0.09, 7.93, 20.44], [4.44, 9.7, 20.44], [1.97, 8.05, 20.44], [4.9, 10.78, 22.14], [2.44, 6.96, 22.15], [2.15, 10.74, 22.13], [4.61, 7.01, 22.12], [2.53, 9.8, 23.79], [0.06, 7.86, 23.85], [4.41, 9.64, 23.83], [1.94, 8.04, 23.86], [4.86, 10.8, 25.42], [2.42, 6.96, 25.53], [2.11, 10.8, 25.42], [4.57, 6.85, 25.49], [2.63, 15.52, 7.46], [0.17, 14.06, 7.46], [4.38, 15.67, 7.15], [1.92, 13.91, 7.15], [4.92, 16.75, 8.77], [2.46, 12.83, 8.77], [2.13, 16.65, 8.85], [4.6, 12.93, 8.85], [2.55, 15.72, 10.51], [0.09, 13.86, 10.51], [4.44, 15.63, 10.46], [1.97, 13.94, 10.46], [4.93, 16.71, 12.14], [2.46, 12.87, 12.14], [2.16, 16.66, 12.14], [4.63, 12.92, 12.14], [2.56, 15.73, 13.8], [0.09, 13.84, 13.8], [4.44, 15.62, 13.8], [1.97, 13.96, 13.8], [4.93, 16.71, 15.46], [2.46, 12.87, 15.46], [2.16, 16.66, 15.46], [4.63, 12.92, 15.46], [2.56, 15.73, 17.12], [0.09, 13.84, 17.12], [4.44, 15.62, 17.12], [1.97, 13.96, 17.12], [4.93, 16.71, 18.78], [2.46, 12.87, 18.78], [2.16, 16.66, 18.78], [4.63, 12.92, 18.78], [2.56, 15.73, 20.44], [0.09, 13.84, 20.44], [4.44, 15.62, 20.44], [1.97, 13.96, 20.44], [4.91, 16.7, 22.12], [2.46, 12.86, 22.09], [2.14, 16.67, 22.07], [4.61, 12.91, 22.01], [2.52, 15.78, 23.75], [0.06, 13.85, 23.63], [4.4, 15.64, 23.84], [1.93, 13.99, 23.75], [4.9, 16.76, 25.5], [2.52, 12.84, 25.32], [2.03, 16.81, 25.28], [4.47, 12.67, 24.94], [4.63, 3.07, 50.49], [2.16, 1.68, 50.24], [4.63, 16.98, 49.88], [2.16, 14.62, 49.73], [2.16, 4.39, 48.88], [2.16, 1.26, 47.39], [4.62, 17.57, 46.63], [2.16, 15.12, 46.37], [2.16, 3.85, 46.08], [4.62, 2.42, 45.32], [4.62, 17.11, 43.8], [2.15, 15.67, 43.04], [2.15, 4.38, 42.77], [4.62, 1.95, 42.49], [2.16, 0.53, 41.74], [2.15, 15.21, 40.21], [2.15, 4.9, 39.45], [4.62, 2.48, 39.18], [2.16, 0.06, 38.91], [4.62, 16.37, 38.15], [2.15, 4.44, 36.62], [4.62, 3.0, 35.86], [2.15, 0.58, 35.59], [4.62, 15.9, 35.32], [4.62, 5.6, 34.56], [4.62, 2.54, 33.04], [2.15, 1.11, 32.28], [4.62, 16.46, 32.01], [4.62, 5.11, 31.67], [2.15, 3.68, 30.87], [2.16, 0.7, 29.44], [4.62, 17.0, 28.69], [4.64, 6.0, 28.38], [2.19, 3.26, 27.95], [4.7, 1.81, 27.3], [2.16, 11.94, 50.49], [4.63, 10.55, 50.24], [2.16, 8.11, 49.88], [4.63, 5.74, 49.73], [4.63, 13.26, 48.88], [4.62, 10.14, 47.39], [2.16, 8.7, 46.63], [4.62, 6.24, 46.37], [4.62, 12.73, 46.08], [2.16, 11.3, 45.32], [2.15, 8.23, 43.8], [4.62, 6.8, 43.04], [4.62, 13.25, 42.77], [2.16, 10.83, 42.49], [4.62, 9.4, 41.74], [4.62, 6.33, 40.21], [4.62, 13.78, 39.45], [2.15, 11.35, 39.18], [4.62, 8.93, 38.91], [2.16, 7.5, 38.15], [4.62, 13.31, 36.62], [2.15, 11.88, 35.86], [4.62, 9.45, 35.59], [2.16, 7.03, 35.32], [2.16, 14.47, 34.56], [2.15, 11.41, 33.04], [4.62, 9.98, 32.28], [2.16, 7.55, 31.99], [2.14, 14.01, 31.76], [4.61, 12.59, 31.03], [4.63, 9.59, 29.48], [2.17, 8.16, 28.66], [2.14, 14.75, 28.57], [4.61, 12.24, 28.21], [2.22, 10.66, 27.45]], "largest_force_eV_per_A": 0.031}, "notes_on_the_results": {"warnings": ["Alone, the slab of ScAlN₂ has states deep in its gap, as a face that isn't fully reconstructed does. Its bare levels, the dipole and the work may therefore be far from a real surface's, and so may the line-up where the crystals hardly bond."]}, "run_times": ["structure search with the learned potential PET-MAD and D3 (214 atoms): 791 s on 16 vCPUs (AMD EPYC).", "r²SCAN+rVV10 potentials and edges of a bulk crystal in our DFT code, 2 runs (5 to 8 atoms): 4 to 6 s each on 16 vCPUs (AMD EPYC).", "HSE06 band edges of a bulk crystal in our DFT code, 2 runs (5 to 8 atoms): 5 to 12 s each on 16 vCPUs (AMD EPYC).", "r²SCAN+rVV10 relaxation of a slab in our DFT code, 5 runs (70 to 214 atoms): 57 to 2,042 s each on 16 vCPUs (AMD EPYC).", "r²SCAN+rVV10 single point of a slab in our DFT code, 5 runs (70 to 214 atoms): 54 to 726 s each on 16 vCPUs (AMD EPYC, Intel Xeon)."]}